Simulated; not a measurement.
{"series": "Adsorption of OHx on a free monolayer of MoS₂", "what_changes": "the number of H", "about": "These values are gathered from the members' own records, and the series may have further members that aren't given here. A pair of members is compared in the methods that have both. The methods disagree on it if two put it in opposite orders, each by more than any stated margin, and it's otherwise too close to tell if one is within that margin. Signs are counted likewise. A percentage is null where the mean size is within the margin. Agreement between methods doesn't show that they're right.", "quantities": [{"quantity": "adsorption energy, in eV", "methods_and_checks": ["Plane-wave PAW DFT, with one adsorbate in a periodic slab's cell. A learned potential proposed the poses, r²SCAN+rVV10 relaxed the best, and the other functionals took its lowest structure, which they relaxed again on metals and left as it was elsewhere, so another form may be lower in them. Each value is for the lowest structure found in which the adsorbate stays whole, counted from the clean slab and the free adsorbate, and is negative for binding. A member that reacted in every start, or in effect in its lowest structure, is missing. Reactions weren't searched for and no barrier was calculated, so a member with no remark on a lower product may be only metastable too. Members can also differ in their cell, as each one's coverage shows, and unlike surfaces in their slab's thickness and in how fully they're ended."], "members": [{"member": "O", "note": "0.7 per nm²; O bonded to the surface's S at 1.47 Å; its class is unchecked against measurements", "r²SCAN+rVV10": -3.4, "rev-vdW-DF2": -3.64, "RPBE-D3": -3.4, "HSE06-D3": -3.21, "ωB97M-V": -3.06}, {"member": "OH", "note": "0.7 per nm²; O bonded to the surface's S at 1.83 Å; its class is unchecked against measurements", "r²SCAN+rVV10": -0.51, "rev-vdW-DF2": -0.76, "RPBE-D3": -0.53, "HSE06-D3": -0.38, "ωB97M-V": -0.21}, {"member": "H2O", "note": "0.7 per nm²; no bond to the surface; its class is unchecked against measurements", "r²SCAN+rVV10": -0.14, "rev-vdW-DF2": -0.13, "RPBE-D3": -0.14, "HSE06-D3": -0.16, "ωB97M-V": -0.14}], "agreement": {"margin": 0.05, "all methods": {"on_each_member's_sign": {"agree": 3, "disagree": 0}, "on_each_pair's_order": {"agree": 3, "disagree": 0}}, "rev-vdW-DF2 against r²SCAN+rVV10": {"on_each_member's_sign": {"agree": 3, "disagree": 0}, "on_each_pair's_order": {"agree": 3, "disagree": 0}, "mean_difference": -0.16, "mean_absolute_difference_as_percent_of_the_mean_size": 12.3, "mean_absolute_difference_in_changes_between_members_as_percent_of_their_mean_size": 8.0}, "RPBE-D3 against r²SCAN+rVV10": {"on_each_member's_sign": {"agree": 3, "disagree": 0}, "on_each_pair's_order": {"agree": 3, "disagree": 0}, "mean_difference": -0.00667, "mean_absolute_difference_as_percent_of_the_mean_size": 0.5, "mean_absolute_difference_in_changes_between_members_as_percent_of_their_mean_size": 0.6}, "HSE06-D3 against r²SCAN+rVV10": {"on_each_member's_sign": {"agree": 3, "disagree": 0}, "on_each_pair's_order": {"agree": 3, "disagree": 0}, "mean_difference": 0.1, "mean_absolute_difference_as_percent_of_the_mean_size": 8.4, "mean_absolute_difference_in_changes_between_members_as_percent_of_their_mean_size": 6.4}, "ωB97M-V against r²SCAN+rVV10": {"on_each_member's_sign": {"agree": 3, "disagree": 0}, "on_each_pair's_order": {"agree": 3, "disagree": 0}, "mean_difference": 0.213, "mean_absolute_difference_as_percent_of_the_mean_size": 15.8, "mean_absolute_difference_in_changes_between_members_as_percent_of_their_mean_size": 10.4}}}]}